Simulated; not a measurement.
{"formula": "La17Al4Ge9N33", "space_group": "F-43m", "property": "Bader charges", "method": {"name": "r²SCAN, with Bader's analysis of the density", "program": "our DFT code", "known_error": "In our tests on over 100 crystals, our DFT code's and VASP's mean charges of an element differed by 0.01 e in the median, and by about 0.3 e at most, in perchlorates, where our DFT code's match a calculation with all the electrons."}, "notes": ["Sites are numbered by element in the order of the structure's list, and are given only where an element's atoms differ by 0.05 e or more.", "A Bader charge is not an oxidation state: in a salt it's usually smaller, and in an alloy it also counts how the atoms share the space.", "Our own script averages the atoms' charges, and gives any maximum of the density on a bond between two like atoms of a non-metal or metalloid to those atoms.", "The remaining notes are on the crystal's structure and ground state.", "The gap in r²SCAN is typically 20 to 30% too narrow, by our tests."], "structure": {"cell": {"a": 15.658}, "sites": [["La", "4a", 0, 0, 0], ["La", "16e", 0.8366, 0.8366, 0.8366], ["La", "24f", 0.2419, 0, 0], ["La", "24g", 0.0428, 0.25, 0.25], ["Al", "16e", 0.4289, 0.4289, 0.4289], ["Ge", "4c", 0.25, 0.25, 0.25], ["Ge", "16e", 0.1153, 0.1153, 0.1153], ["Ge", "16e", 0.6149, 0.6149, 0.6149], ["N", "4b", 0.5, 0.5, 0.5], ["N", "16e", 0.1838, 0.1838, 0.1838], ["N", "16e", 0.682, 0.682, 0.682], ["N", "48h", 0.1393, 0.1393, 0.0029], ["N", "48h", 0.1394, 0.1394, 0.5]], "relaxed_in": "r²SCAN", "starting_structure": "a guess, made by putting other elements into another crystal's structure, and relaxing or resizing it with learned potentials"}, "values": {"mean_charges_e": {"La": 1.94, "Al": 2.47, "Ge": 1.97, "N": -1.84}, "charges_of_unlike_sites_e": {"La1": 1.87, "La2": 1.94, "La3": 1.95, "La4": 1.95, "Ge1": 2.18, "Ge2": 1.92, "Ge3": 1.98, "N1": -2.47, "N2": -1.79, "N3": -1.71, "N4": -1.73, "N5": -1.95}, "mean_basin_volumes_Å3": {"La": 19.9, "Al": 3.9, "Ge": 8.6, "N": 16.0}}, "ground_state": {"method": "r²SCAN", "program": "our DFT code", "energy_above_hull_meV_per_atom": 0, "magnetic_order": "none"}, "run_times": {"this_property": ["Our DFT code, r²SCAN single point with Bader charges (63 atoms, 4×4×4 k-mesh): 59 s on 16 vCPUs (Intel Xeon)."]}}